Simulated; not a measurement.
{"material": "Fm-3m Cu(100) on Fm-3m NiO(100)", "family": "metals on semiconductors and insulators", "design": {"substrate": "NiO", "film": "Cu", "fit": 1}, "method": "One abrupt interface between two stoichiometric slabs in vacuum, at 0 K, with the film strained to the substrate. Indices are on the axes of each space group's standard setting. Each crystal was relaxed beforehand in r²SCAN+rVV10 in VASP. The learned potential PET-MAD ranked its faces and endings, and with D3 chose the arrangement, and but for magnetic metals and some other magnets set the film's thinning and inner displacements and each slab's far face, which DFT holds as they are. r²SCAN+rVV10 in our DFT code (PAW, 480 eV, dipole correction) relaxed up to 6 Å on each side of the interface, and the same atoms of each slab alone, for up to three pairs of endings. The values are those of the pair with the highest work of separation less the cost of its two cuts, which is the potential's less what the bare slabs gain in DFT. Band edges are those of the unstrained bulk crystals in HSE06, plus any spin–orbit shift from r²SCAN in VASP, lined up by the atoms' potentials in each slab's middle, and followed to the interface along any field there.", "check_against_measurements": {"summary": "The barriers were compared with published measurements on 249 pairs, whatever face was measured and with a pair's two barriers related by its measured gap, and were 0.45 eV off for electrons and 0.53 for holes (root mean square), with the largest misses on wide gaps. Their differences between two substrates under one metal beat predicting none, though for electrons only narrowly without the gaps of over 5 eV, but those between two metals on one substrate didn't: they were 0.44 eV off against 0.38, though 70% of those measured at 0.2 eV or more had the right sign. The works were compared with those of 62 pairs, mostly from liquid drops on ceramics or glass and then raised by 28% (the median by which the solid metals' calculated surface energies exceed their liquids' measured surface tensions), and were 0.76 J/m² too high on average, most of all on nitrides, SiC and diamond, and their differences were worse than predicting none (1.04 against 0.54 J/m²). The dipole is unchecked. Where two metals' barriers were calculated to differ by 0.65 eV or more, the measured difference was typically a third of that, so a ranking of metals is the calculation's, and may not hold in real contacts. The 25 electron barriers that were calculated at 0.6 eV or less, with 1.5 eV or more for holes, were 0.5 eV too low on average. About a fifth of the library was added after this comparison: most of its magnets, ordered alloys and semimetals, every crystal of over 24 atoms, and those with Pr, Nd or a noble gas. Eleven electron barriers with those metals, seven of them Cr's, were then 0.77 eV off, or 0.43 without Cr on BN, which was 2.2 eV too low. Three more were stopped unfinished.", "properties": {"electron barrier": {"bar": "missed, with an error in a change of substrate of 0.63 eV, against a bar of 0.40 and 1.31 for predicting no change", "least_change_taken_as_resolved": "0.65 eV"}, "hole barrier": {"bar": "missed, with an error in a change of substrate of 0.80 eV, against a bar of 0.40 and 1.71 for predicting no change", "least_change_taken_as_resolved": "0.8 eV"}}, "failed": {"a barrier's change between two metals on one substrate": "an error of 0.44 eV, against a bar of 0.40 and 0.38 for predicting no change", "work of separation": "an error in a change of 1.04 J/m², against a bar of 0.45 and 0.54 for predicting no change"}}, "warnings": ["HSE06 can miss a magnet's gap by over 1 eV. It makes those of iron(III)'s and chromium(III)'s oxides too wide, and those of manganese(II)'s compounds too narrow.", "Nothing tests how far the two crystals would react in time, or whether this interface could be grown. Other faces, endings or oxygen contents can give very different values."], "caution": "Some of these results are doubtful; see the notes after them.", "substrate": {"formula": "NiO", "space_group": "Fm-3m", "lattice_lengths_A": [4.149, 4.149, 4.149], "face": "(100)", "cells_in_the_ending": 1, "outer_planes_before_relaxing": "Ni₂O₂, Ni₂O₂ at 2.1 Å", "on_the_relaxed_bare_face": "each element's outermost atom lies at a depth of 0.0 Å for O and 0.0 Å for Ni", "space_group_note": "The group is that without the spins. The cell was relaxed in a magnetic order of lower symmetry.", "hse06_gap_eV": 4.63, "r2scan_rvv10_gap_without_spin_orbit_coupling_eV": 2.4, "spin_orbit_coupling_included": false, "bare_ionisation_energy_eV": 6.06, "bare_electron_affinity_eV": 1.43}, "film": {"formula": "Cu", "space_group": "Fm-3m", "lattice_lengths_A": [3.569, 3.569, 3.569], "face": "(100)", "cells_in_the_ending": 1, "outer_planes_before_relaxing": "Cu, Cu at 1.8 Å", "note": "The lattice lengths are the unstrained crystal's, and the bare levels the strained film's.", "bare_work_function_eV": 4.52}, "fit": "5 cells of Cu(100) on 2 of NiO(100), with [031] along [01-1], in 34.4 Å² and 107 atoms; the film is strained by +4.1% and +3.9% in the plane and −6.0% along its normal", "values": {"electron_barrier_eV": 2.6, "hole_barrier_eV": 2.03, "work_of_separation_J_per_m2": 1.62, "shortest_distance_across_A": 2.06, "interface_dipole_eV": 0.49}, "standard_errors": {}, "definitions": {"electron_barrier_eV": "The substrate's conduction edge less the Fermi level.", "hole_barrier_eV": "The Fermi level less the substrate's valence edge.", "work_of_separation_J_per_m2": "The energy to part the interface into two relaxed slabs, with the film still strained.", "shortest_distance_across_A": "The shortest distance between an atom of the substrate and one of the film.", "interface_dipole_eV": "How far joining raises the film's levels against the substrate's, from where a common vacuum level puts them."}, "search": ["the learned potential PET-MAD, with D3's dispersion, relaxed 32 placings, and has a work of separation of 1.15 J/m² for this one", "NiO ends, before relaxing and in one cell of its face, in Ni₂O₂, Ni₂O₂ at 2.1 Å", "the potential has no spin, and was given Mg in place of Ni"], "other_endings": [], "bonding": "shortest distance across 2.06 Å (Cu–O, the film's atom first); contacts within 1.17 times their covalent radii and 0.7 Å of both atoms' shortest: Cu–O 2.9 per nm² at 2.06 Å, Cu–Ni 14.5 per nm² at 2.48–2.98 Å", "magnetism": ["bulk NiO is antiferromagnetic, with 1.6 µB on Ni, which came lowest from 3 collinear starts in VASP's r²SCAN before it was relaxed, by 170 meV for each magnetic atom; longer and non-collinear orders weren't tried, and the real crystal's may differ", "in our DFT code's spheres, which differ from VASP's, its magnetic atoms nearest the interface have 1.4 to 1.5 µB on Ni, against 1.6 µB on Ni at the bare face; inside the slab they have 1.6 µB on Ni", "NiO's cells are counted as magnetic ones, and its slab's moments needn't cancel", "with spins started as in the bulk, the joined cell has 0.0 µB, and its parts 0.0"], "moments_of_the_structures_atoms_bohr_magnetons": [1.56, 0.06, -1.56, -0.06, 1.58, -0.03, -1.58, 0.03, 1.56, -0.0, -1.56, 0.0, 1.57, -0.0, -1.57, 0.0, 1.57, -0.0, -1.57, 0.0, 1.57, 0.0, -1.57, -0.0, 1.56, -0.0, -1.56, 0.01, 1.56, 0.02, -1.55, -0.02, 1.46, -0.05, -1.46, 0.04, 1.56, 0.06, -1.56, -0.06, 1.58, -0.03, -1.58, 0.03, 1.56, -0.0, -1.56, 0.0, 1.57, -0.0, -1.57, 0.0, 1.57, -0.0, -1.57, -0.0, 1.57, 0.0, -1.57, -0.0, 1.56, 0.0, -1.56, 0.0, 1.57, 0.02, -1.56, -0.02, 1.45, -0.04, -1.45, 0.03, 0.0, 0.0, -0.0, 0.0, -0.0, 0.0, -0.02, -0.0, -0.0, 0.0, 0.0, 0.0, 0.0, -0.01, -0.0, -0.0, -0.0, -0.0, 0.0, -0.01, 0.02, 0.0, 0.0, -0.0, 0.0, -0.0, -0.0, -0.01, -0.0, -0.0, 0.0, -0.0, 0.0, -0.0, 0.02], "structure": {"cell_A": [[0.0, 5.862, 0.0], [-5.873, 0.0, 0.0], [0.0, 0.0, 43.2]], "symbols": "Ni O Ni O Ni O Ni O Ni O Ni O Ni O Ni O Ni O Ni O Ni O Ni O Ni O Ni O Ni O Ni O Ni O Ni O Ni O Ni O Ni O Ni O Ni O Ni O Ni O Ni O Ni O Ni O Ni O Ni O Ni O Ni O Ni O Ni O Ni O Ni O Cu Cu Cu Cu Cu Cu Cu Cu Cu Cu Cu Cu Cu Cu Cu Cu Cu Cu Cu Cu Cu Cu Cu Cu Cu Cu Cu Cu Cu Cu Cu Cu Cu Cu Cu", "substrate_atoms": 72, "positions_from_the_learned_potential_A": [[-2.94, 5.84, 6.99], [-1.47, 1.44, 6.98], [-2.94, 2.91, 7.0], [-1.47, 4.37, 6.98], [-1.47, 1.44, 9.09], [-2.94, 2.91, 9.11], [-1.47, 4.37, 9.09], [-2.94, 5.84, 9.11], [-2.94, 2.91, 11.2], [-1.47, 4.37, 11.21], [-2.94, 5.84, 11.2], [-1.47, 1.44, 11.21], [-1.47, 4.37, 13.31], [-2.94, 5.84, 13.31], [-1.47, 1.44, 13.31], [-2.94, 2.91, 13.31], [-2.94, 5.84, 15.38], [-1.47, 1.45, 15.38], [-2.94, 2.91, 15.38], [-1.47, 4.38, 15.38], [-1.47, 1.45, 17.45], [-2.94, 2.92, 17.45], [-1.47, 4.38, 17.45], [-2.94, 5.85, 17.45], [-2.94, 2.92, 19.57], [-1.47, 4.38, 19.54], [-2.94, 5.85, 19.57], [-1.47, 1.45, 19.54], [-1.47, 4.38, 21.67], [-2.94, 5.84, 21.65], [-1.47, 1.45, 21.66], [-2.94, 2.92, 21.65], [-2.94, 0.01, 23.8], [-1.46, 1.45, 23.71], [-2.91, 2.92, 23.8], [-1.46, 4.38, 23.74], [-0.0, 5.84, 6.99], [-4.41, 1.44, 6.98], [-0.0, 2.91, 7.0], [-4.41, 4.37, 6.98], [-4.41, 1.44, 9.09], [-0.0, 2.91, 9.11], [-4.41, 4.37, 9.09], [-0.0, 5.84, 9.11], [-0.0, 2.91, 11.2], [-4.41, 4.37, 11.21], [-0.0, 5.84, 11.2], [-4.41, 1.44, 11.21], [-4.4, 4.37, 13.31], [-5.87, 5.84, 13.31], [-4.4, 1.44, 13.31], [-5.87, 2.91, 13.31], [-5.87, 5.84, 15.38], [-4.4, 1.45, 15.38], [-5.87, 2.91, 15.38], [-4.4, 4.38, 15.38], [-4.4, 1.45, 17.45], [-5.87, 2.92, 17.45], [-4.4, 4.38, 17.45], [-5.87, 5.85, 17.45], [-5.87, 2.92, 19.57], [-4.4, 4.38, 19.54], [-5.87, 5.84, 19.57], [-4.4, 1.45, 19.54], [-4.4, 4.38, 21.67], [-5.87, 5.84, 21.64], [-4.4, 1.45, 21.67], [-5.86, 2.92, 21.65], [-0.02, 5.84, 23.8], [-4.4, 1.45, 23.74], [-5.86, 2.89, 23.8], [-4.4, 4.38, 23.81], [-0.88, 3.19, 36.22], [-4.99, 2.6, 34.6], [-0.88, 3.19, 32.92], [-4.99, 2.6, 31.28], [-0.89, 3.2, 29.62], [-4.98, 2.67, 27.95], [-0.94, 3.19, 26.41], [-4.4, 4.36, 36.22], [-2.64, 3.77, 34.6], [-4.4, 4.36, 32.92], [-2.64, 3.77, 31.28], [-4.4, 4.36, 29.67], [-2.71, 3.78, 27.95], [-4.4, 4.37, 26.13], [-5.58, 0.84, 36.22], [-3.81, 0.25, 34.6], [-5.57, 0.84, 32.92], [-3.81, 0.25, 31.28], [-5.56, 0.86, 29.62], [-3.82, 0.19, 27.96], [-5.57, 0.91, 26.4], [-3.23, 2.01, 36.22], [-1.46, 1.43, 34.6], [-3.23, 2.01, 32.92], [-1.46, 1.43, 31.28], [-3.24, 2.0, 29.63], [-1.47, 1.42, 27.99], [-3.23, 1.95, 26.4], [-2.05, 5.53, 36.22], [-0.29, 4.94, 34.6], [-2.05, 5.53, 32.92], [-0.29, 4.94, 31.28], [-2.04, 5.52, 29.63], [-0.22, 4.94, 27.95], [-1.99, 5.52, 26.4]], "relaxed_positions_A": [[-2.94, 5.84, 6.99], [-1.47, 1.44, 6.98], [-2.94, 2.91, 7.0], [-1.47, 4.37, 6.98], [-1.47, 1.44, 9.09], [-2.94, 2.91, 9.11], [-1.47, 4.37, 9.09], [-2.94, 5.84, 9.11], [-2.94, 2.91, 11.2], [-1.47, 4.37, 11.21], [-2.94, 5.84, 11.2], [-1.47, 1.44, 11.21], [-1.47, 4.37, 13.31], [-2.94, 5.84, 13.31], [-1.47, 1.44, 13.31], [-2.94, 2.91, 13.31], [-2.94, 5.84, 15.38], [-1.47, 1.45, 15.38], [-2.94, 2.91, 15.38], [-1.47, 4.38, 15.38], [-1.47, 1.45, 17.45], [-2.94, 2.92, 17.45], [-1.47, 4.38, 17.45], [-2.94, 5.85, 17.45], [-2.94, 2.92, 19.55], [-1.47, 4.39, 19.54], [-2.94, 5.85, 19.55], [-1.47, 1.45, 19.54], [-1.47, 4.39, 21.64], [-2.94, 5.85, 21.64], [-1.47, 1.46, 21.62], [-2.94, 2.93, 21.64], [-2.94, 0.04, 23.76], [-1.46, 1.47, 23.61], [-2.9, 2.94, 23.76], [-1.47, 4.4, 23.69], [-0.0, 5.84, 6.99], [-4.41, 1.44, 6.98], [-0.0, 2.91, 7.0], [-4.41, 4.37, 6.98], [-4.41, 1.44, 9.09], [-0.0, 2.91, 9.11], [-4.41, 4.37, 9.09], [-0.0, 5.84, 9.11], [-0.0, 2.91, 11.2], [-4.41, 4.37, 11.21], [-0.0, 5.84, 11.2], [-4.41, 1.44, 11.21], [-4.4, 4.37, 13.31], [-5.87, 5.84, 13.31], [-4.4, 1.44, 13.31], [-5.87, 2.91, 13.31], [-5.87, 5.84, 15.38], [-4.4, 1.45, 15.38], [-5.87, 2.91, 15.38], [-4.4, 4.38, 15.38], [-4.4, 1.45, 17.45], [-5.87, 2.92, 17.45], [-4.4, 4.38, 17.45], [-5.87, 5.85, 17.45], [-5.87, 2.92, 19.55], [-4.4, 4.39, 19.55], [-5.87, 5.85, 19.55], [-4.4, 1.45, 19.54], [-4.4, 4.39, 21.64], [-5.86, 5.85, 21.64], [-4.4, 1.46, 21.64], [-5.86, 2.93, 21.64], [-0.03, 5.86, 23.76], [-4.4, 1.47, 23.69], [-5.86, 2.9, 23.76], [-4.4, 4.4, 23.75], [-0.88, 3.19, 35.92], [-4.99, 2.6, 34.31], [-0.88, 3.19, 32.63], [-4.99, 2.6, 30.98], [-0.89, 3.2, 29.31], [-4.99, 2.65, 27.63], [-0.94, 3.18, 26.03], [-4.4, 4.36, 35.92], [-2.64, 3.77, 34.31], [-4.4, 4.36, 32.63], [-2.64, 3.77, 30.98], [-4.4, 4.36, 29.34], [-2.69, 3.77, 27.63], [-4.4, 4.36, 25.81], [-5.58, 0.84, 35.92], [-3.81, 0.25, 34.31], [-5.58, 0.84, 32.63], [-3.81, 0.25, 30.98], [-5.56, 0.85, 29.31], [-3.81, 0.2, 27.63], [-5.58, 0.9, 26.04], [-3.23, 2.01, 35.92], [-1.47, 1.43, 34.31], [-3.23, 2.01, 32.63], [-1.46, 1.43, 30.98], [-3.24, 2.0, 29.31], [-1.47, 1.42, 27.67], [-3.23, 1.95, 26.02], [-2.05, 5.53, 35.92], [-0.29, 4.94, 34.31], [-2.05, 5.53, 32.63], [-0.29, 4.94, 30.98], [-2.04, 5.52, 29.31], [-0.24, 4.94, 27.63], [-1.98, 5.53, 26.02]], "largest_force_eV_per_A": 0.037}, "notes_on_the_results": {"known_limit": "Against measurements of liquid metals on crystals with a gap, this method's works of separation did worse than predicting no change. They are those of ideal, clean faces, and can be many times the measured ones, above all on diamond, SiC and nitrides. Our DFT code often warns that a k-mesh, which is shifted off Γ, lacks the crystal's symmetry. For 107 bulk crystals with that warning, the HSE06 gaps were within 0.1 eV of VASP's. Its effect on the slabs is untested. "}, "run_times": ["structure search with the learned potential PET-MAD and D3 (107 atoms): 212 s on 16 vCPUs (AMD EPYC).", "r²SCAN+rVV10 potentials and edges of a bulk crystal in our DFT code (4 atoms): 7 s on 16 vCPUs (AMD EPYC).", "HSE06 band edges of a bulk crystal in our DFT code (4 atoms): 9 s on 16 vCPUs (AMD EPYC).", "r²SCAN+rVV10 relaxation of a slab in our DFT code, 3 runs (35 to 107 atoms): 63 to 3,018 s each on 16 vCPUs (AMD EPYC).", "r²SCAN+rVV10 single point of a slab in our DFT code (107 atoms): 423 s on 60 vCPUs (AMD EPYC).", "r²SCAN+rVV10 single point of a slab in our DFT code, 2 runs (35 to 72 atoms): 36 to 170 s each on 16 vCPUs (AMD EPYC)."]}